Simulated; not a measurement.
{"material": "amorphous Mg₅₅Si₃₈Ti₇ oxide", "family": "silicate, aluminate and oxynitride glasses", "design": {"Al": 0, "Mg": 55, "Sr": 0, "La": 0, "Y": 0, "Sc": 0, "Ta": 0, "Ti": 7, "nitrogen": 0}, "nominal_atomic_percent": {"Mg": 22.45, "Si": 15.51, "Ti": 2.86, "O": 59.18}, "method": "One small cell of this glass, which a learned potential quenched from the melt. r²SCAN in the DFT code relaxed the atoms without spin, in a cell whose volume the potential had set, and HSE06 was run on the result. A gap lies between a cell's highest filled and lowest empty levels at Γ, so tail and defect states count. The formation energy is from the elements' crystals and O₂ and N₂ molecules, with no correction. The quench is many orders of magnitude faster than any real melt's, and the glass has no hydrogen or pores, so a deposited film may be denser or lighter. This composition may crystallise or unmix when it is really melted.", "check_against_measurements": "None of these values has been checked against measurements.", "atoms_in_the_cell": {"Mg": 18, "O": 46, "Si": 12, "Ti": 2}, "shows_crystalline_order": false, "formation_energy_ev_per_atom": -2.963, "r2scan_gap_ev": 3.339, "hse06_gap_ev": 4.761, "relaxation": {"converged": true, "steps": 6, "energy_change_ev": -0.137, "largest_force_left_ev_per_angstrom": 0.051}, "structure_from_the_learned_potential": {"cubic_cell_side_angstrom": 9.843, "positions_angstrom": {"Mg": [[4.024, 0.574, 4.984], [9.145, 2.812, 3.609], [5.931, 6.602, 9.74], [5.5, 3.746, 9.385], [4.595, 8.097, 7.215], [2.03, 2.971, 5.798], [9.6, 5.642, 5.982], [0.844, 5.204, 0.399], [6.904, 0.517, 8.914], [4.163, 2.189, 2.066], [9.473, 0.52, 6.257], [0.163, 7.96, 8.58], [7.113, 5.443, 2.117], [6.122, 9.594, 2.829], [4.26, 5.554, 2.492], [0.493, 0.282, 1.227], [9.153, 2.434, 9.602], [9.266, 7.962, 4.016]], "O": [[8.137, 6.059, 4.645], [8.474, 4.149, 6.965], [2.333, 1.956, 7.868], [1.505, 4.683, 6.721], [9.065, 8.983, 0.172], [0.868, 5.303, 2.267], [2.244, 4.193, 9.292], [3.162, 8.165, 4.331], [6.138, 7.312, 5.884], [6.447, 9.09, 0.619], [0.895, 9.457, 7.651], [6.054, 1.657, 2.434], [3.172, 6.774, 6.537], [2.356, 9.089, 0.536], [5.846, 6.312, 3.399], [5.867, 9.668, 4.791], [8.479, 2.107, 5.325], [3.992, 2.348, 0.095], [3.538, 9.669, 6.814], [5.842, 4.713, 5.424], [8.36, 8.925, 5.582], [6.683, 5.257, 8.504], [3.321, 7.147, 1.681], [5.453, 5.044, 1.029], [4.223, 7.348, 9.019], [1.193, 1.962, 0.354], [0.844, 7.073, 5.159], [7.715, 3.697, 2.561], [9.102, 4.386, 9.491], [2.788, 5.593, 4.163], [8.819, 1.611, 1.825], [6.343, 9.253, 7.413], [4.254, 4.294, 7.52], [0.915, 9.053, 2.87], [7.916, 8.645, 2.702], [1.012, 3.537, 4.188], [7.732, 6.778, 0.825], [1.508, 1.072, 5.677], [8.477, 1.593, 7.842], [3.151, 3.807, 2.518], [4.022, 2.64, 5.439], [9.068, 6.455, 7.792], [6.257, 2.667, 6.948], [3.719, 0.457, 2.931], [1.748, 6.742, 9.211], [7.028, 2.386, 0.107]], "Si": [[7.327, 2.342, 1.737], [2.118, 0.494, 7.099], [7.852, 8.374, 1.104], [6.775, 8.885, 5.887], [8.266, 5.149, 8.321], [2.938, 7.621, 0.148], [2.433, 6.928, 5.074], [2.48, 2.561, 9.399], [1.876, 4.525, 3.227], [6.524, 6.079, 4.845], [5.054, 3.577, 6.257], [7.886, 2.641, 6.712]], "Ti": [[2.699, 5.365, 7.785], [2.668, 8.826, 2.626]]}}, "structure_relaxed_by_dft": {"cubic_cell_side_angstrom": 9.843, "positions_angstrom": {"Mg": [[4.101, 0.614, 4.968], [9.118, 2.814, 3.606], [5.894, 6.519, 9.687], [5.481, 3.714, 9.368], [4.55, 8.113, 7.208], [2.05, 2.963, 5.763], [9.582, 5.637, 5.959], [0.876, 5.189, 0.417], [6.795, 0.594, 8.907], [4.136, 2.194, 2.061], [9.463, 0.509, 6.255], [0.201, 7.943, 8.575], [7.07, 5.454, 2.074], [6.264, 9.672, 2.828], [4.248, 5.528, 2.488], [0.516, 0.261, 1.235], [9.154, 2.438, 9.601], [9.26, 7.945, 4.05]], "O": [[8.122, 6.077, 4.667], [8.502, 4.125, 6.949], [2.334, 1.951, 7.845], [1.525, 4.667, 6.728], [9.167, 8.887, 0.222], [0.865, 5.335, 2.278], [2.264, 4.167, 9.304], [3.173, 8.127, 4.329], [6.107, 7.326, 5.877], [6.56, 9.27, 0.675], [0.913, 9.442, 7.627], [6.034, 1.727, 2.444], [3.145, 6.766, 6.567], [2.354, 9.079, 0.595], [5.837, 6.27, 3.397], [5.912, 9.687, 4.773], [8.434, 2.078, 5.308], [3.982, 2.305, 0.088], [3.535, 9.695, 6.748], [5.86, 4.713, 5.449], [8.354, 8.907, 5.608], [6.707, 5.201, 8.497], [3.337, 7.134, 1.702], [5.403, 5.008, 1.0], [4.258, 7.438, 9.054], [1.184, 1.939, 0.333], [0.843, 7.051, 5.158], [7.739, 3.728, 2.505], [9.135, 4.391, 9.481], [2.788, 5.559, 4.185], [8.778, 1.592, 1.811], [6.311, 9.275, 7.407], [4.261, 4.276, 7.547], [0.944, 9.107, 2.93], [7.968, 8.587, 2.698], [0.969, 3.573, 4.212], [7.609, 6.817, 0.77], [1.465, 1.096, 5.666], [8.47, 1.577, 7.837], [3.098, 3.796, 2.503], [4.037, 2.655, 5.444], [9.076, 6.443, 7.781], [6.251, 2.654, 6.971], [3.664, 0.494, 2.967], [1.787, 6.735, 9.234], [7.016, 2.424, 0.094]], "Si": [[7.311, 2.37, 1.718], [2.109, 0.503, 7.051], [7.874, 8.381, 1.09], [6.768, 8.885, 5.895], [8.288, 5.132, 8.309], [2.965, 7.632, 0.188], [2.438, 6.902, 5.081], [2.477, 2.528, 9.383], [1.848, 4.527, 3.232], [6.511, 6.089, 4.843], [5.065, 3.583, 6.272], [7.882, 2.626, 6.708]], "Ti": [[2.695, 5.33, 7.803], [2.671, 8.84, 2.665]]}}, "run_times": ["a learned potential's quench at 7 K/ps in LAMMPS, 4 melts to a run, 4 runs (399 to 402 atoms): 3,954 to 6,072 s each on 4 vCPUs (AMD EPYC).", "a learned potential's quench of 6 small cells in LAMMPS (81 atoms): 376 s on 4 vCPUs (AMD EPYC).", "r²SCAN relaxation, 6 runs (78 to 81 atoms): 19 to 50 s each on 16 vCPUs (AMD EPYC).", "r²SCAN single point, 6 runs (78 to 81 atoms): 6 to 11 s each on 16 vCPUs (AMD EPYC).", "HSE06 single point, 6 runs (78 to 81 atoms): 13 to 21 s each on 16 vCPUs (AMD EPYC)."]}